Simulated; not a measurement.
{"property": "segregation of a dopant, solute or vacancy to a planar fault", "host": "Mo", "host_structure": "bcc", "fault": "coherent twin boundary on (1 1 2)", "guest": "interstitial O", "series": ["Interstitials at the coherent twin boundary on (1 1 2) in bcc Mo"], "definition": "A segregation energy is that of the cell with the guest at a site, less that with it at the reference, 9.0 Å from the fault's middle. A negative one means that the fault binds the guest. The crystal is mirrored across the boundary.", "method": "r²SCAN, with plane waves and PAW, in a fixed periodic cell of 168 sites, in which the faults lie 18 Å apart and the guest 8.9 Å from its images. The learned potential PET-MAD, which knows no charge, relaxed 20 starts, in the empty spheres near the fault and far from it. r²SCAN relaxed every atom from 5 starts, among them the potential's lowest forms, keeping each start's symmetry, with each grain's centre held sideways. The plane waves faded out smoothly about a cutoff of 540 eV, with Gaussian smearing of 0.2 eV, and energies are taken to zero width. It was relaxed on 4×4×1 k-points, and its energy is on 7×7×2. The DFT code's search for lower electronic states ran on each final structure, on the coarser mesh, and included magnetic ones. PBEsol and RPBE repeated the main sites as single points on r²SCAN's structures, at 510 and 510 eV. The structures were scaled by 0.993 for PBEsol and 1.008 for RPBE, which brings the pure host to that functional's own volume. There is no spin–orbit coupling, and no vibration or temperature. Neighbours are listed out to 3.33 Å, or to 1.22 times the nearest one's distance if that is more.", "known_errors": "These segregation energies haven't been checked against measurements. Wider or longer cells, or denser k-meshes, moved the energies of ten substitutional solutes in nonmagnetic elemental metals by 0.005 eV (5%) on average, and at most by 0.02. Larger cells weren't tried in compounds. A search with three times the starts and no symmetry changed one of 13 cases drawn at random, none of them an interstitial, by over 0.01 eV. That was Ni in TiN, by 0.06, which can leave its site in several directions. A metal's expansion is an estimate, corrected by the finer mesh's stress and a guessed stiffness, and can differ by 0.05 Å from its relaxed structure's.", "doubts": ["This cell is narrow for an interstitial's strain in a bcc metal, and no wider one was tried.", "Some of these results are doubtful; see the notes after them."], "segregation_energy_on_the_lowest_site_found_in_the_fault's_own_layers_eV": {"r2SCAN": -1.503, "PBEsol": -1.478, "RPBE": -1.377}, "sites": [{"height_ang": 0.0, "segregation_energy_eV": {"r2SCAN": -1.503, "PBEsol": -1.478, "RPBE": -1.377}, "r2SCAN": {"neighbours_ang": "2 Mo at 2.027, 2 Mo at 2.123, 2 Mo at 2.245", "bader_charge_e": -1.29, "segregation_on_the_coarser_mesh_eV": -1.501}}, {"height_ang": -1.18, "segregation_energy_eV": {"r2SCAN": -0.619}, "r2SCAN": {"neighbours_ang": "1 Mo at 1.958, 1 Mo at 1.987, 1 Mo at 2.060, 2 Mo at 2.216, 1 Mo at 2.459", "bader_charge_e": -1.28, "segregation_on_the_coarser_mesh_eV": -0.618}}, {"height_ang": -3.87, "segregation_energy_eV": {"r2SCAN": -0.161}, "r2SCAN": {"neighbours_ang": "2 Mo at 1.957, 1 Mo at 2.224, 3 Mo at 2.232", "bader_charge_e": -1.29, "segregation_on_the_coarser_mesh_eV": -0.168}}, {"height_ang": -7.13, "r2SCAN": {"neighbours_ang": "2 Mo at 1.944, 1 Mo at 2.178, 2 Mo at 2.239, 1 Mo at 2.309", "bader_charge_e": -1.29, "segregation_on_the_coarser_mesh_eV": 0.049}}, {"height_ang": 9.04, "role": "the reference", "stands_at_eV": 0.0, "r2SCAN": {"neighbours_ang": "2 Mo at 1.954, 2 Mo at 2.225, 2 Mo at 2.231", "bader_charge_e": -1.29}}], "relaxation_volume_at_the_reference_from_the_cell's_pressure_r2SCAN_ang3": 8.2, "clean_fault_r2SCAN": {"energy_mJ_per_m2": 637, "expansion_along_the_normal_ang": 0.07, "volume_for_each_site_ang3": 15.7}, "perfect_crystal_r2SCAN": {"space_group": "Im-3m (229)", "unstrained_cell_to_which_the_indices_refer": {"a_ang": 3.151, "b_ang": 3.151, "c_ang": 3.151, "alpha": 90.0, "beta": 90.0, "gamma": 90.0}, "bulk_modulus_at_fixed_shape_and_sites_GPa": 272}, "structures_r2SCAN": {"about": "The atoms are those nearest the guest, in Å from it, with z along the fault's normal.", "cell_ang": [[0.0, -8.912, 0.0], [8.186, 4.456, 0.0], [0.0, 0.0, 36.151]], "at_a_height_of_0.0_ang": ["O 0.000 0.000 0.000", "Mo -1.380 0.000 -1.485", "Mo -1.380 0.000 1.485", "Mo 1.584 0.000 -1.414", "Mo 1.584 0.000 1.414", "Mo -0.282 -2.228 0.000", "Mo -0.282 2.228 0.000", "Mo 2.458 -2.262 0.000", "Mo 2.458 2.262 0.000", "Mo 0.587 -2.232 -2.635", "Mo 0.587 -2.232 2.635", "Mo 0.587 2.232 -2.635", "Mo 0.587 2.232 2.635", "Mo -3.034 2.230 0.000", "Mo -3.034 -2.230 0.000", "Mo -0.332 0.000 -3.909", "Mo -0.332 0.000 3.909", "Mo -2.151 2.230 -2.638", "Mo -2.151 2.230 2.638", "Mo -2.151 -2.230 -2.638", "Mo -2.151 -2.230 2.638", "Mo -3.992 0.000 -1.380", "Mo -3.992 0.000 1.380", "Mo 2.401 0.000 -3.924", "Mo 2.401 0.000 3.924", "Mo 3.321 -2.236 -2.627", "Mo 3.321 -2.236 2.627", "Mo 3.321 2.236 -2.627", "Mo 3.321 2.236 2.627", "Mo -1.214 -4.456 -1.341"], "at_the_reference": ["O 0.000 0.000 0.000", "Mo -1.148 0.000 -1.581", "Mo 1.148 0.000 1.581", "Mo -1.811 0.000 1.294", "Mo 1.811 0.000 -1.294", "Mo 0.000 -2.231 0.000", "Mo 0.000 2.231 0.000", "Mo 2.736 -2.235 0.017", "Mo -2.736 2.235 -0.017", "Mo 2.736 2.235 0.017", "Mo -2.736 -2.235 -0.017", "Mo -0.859 -2.232 2.602", "Mo 0.859 -2.232 -2.602", "Mo -0.859 2.232 2.602", "Mo 0.859 2.232 -2.602", "Mo -0.048 0.000 -3.922", "Mo 0.048 0.000 3.922", "Mo -1.884 -2.247 -2.620", "Mo 1.884 -2.247 2.620", "Mo 3.707 0.000 1.311", "Mo -1.884 2.247 -2.620", "Mo 1.884 2.247 2.620", "Mo -3.707 0.000 -1.311", "Mo 2.680 0.000 -3.868", "Mo -2.680 0.000 3.868", "Mo -0.913 -4.456 -1.277", "Mo 0.913 4.456 1.277", "Mo 2.838 0.000 3.973", "Mo -2.838 0.000 -3.973", "Mo 3.582 -2.227 -2.590"]}, "notes_on_the_results": {"doubts": ["Octahedral voids that are alike in the perfect crystal probably differ in this cell by their direction. For N and O in Mo, two such voids far from the twin differ by 0.04 eV in r²SCAN, which is 3% of the main value but can exceed a lesser site's whole energy."]}, "run_times": ["r²SCAN relaxation of the perfect crystal, in the DFT code (1 atoms): 13 s on 8 vCPUs (AMD EPYC).", "a search of a boundary's structures on the learned potential PET-MAD (28 atoms): 36 s on 16 vCPUs (Intel Xeon).", "r²SCAN relaxation of a fault, with single points of it and of the perfect crystal, in the DFT code, in which at least one calculation stopped for want of memory (28 atoms): 1,728 s on 16 vCPUs (AMD EPYC).", "a search of a guest's sites and forms on the learned potential PET-MAD (168 atoms): 70 s on 16 vCPUs (AMD EPYC).", "r²SCAN runs of the wide cell without a guest, in the DFT code, 2 runs (168 atoms): 213 to 1,948 s each on 16 vCPUs (AMD EPYC).", "r²SCAN relaxation and single point of a guest at one site, in the DFT code, 5 runs (169 atoms): 99 to 214 s each on one H100.", "PBEsol search for the perfect crystal's volume, in the DFT code (1 atoms): 5 s on 8 vCPUs (AMD EPYC).", "PBEsol single points on r²SCAN's structures, in the DFT code, 2 runs (169 atoms): 54 to 56 s each on one H100.", "RPBE search for the perfect crystal's volume, in the DFT code (1 atoms): 6 s on 8 vCPUs (AMD EPYC).", "RPBE single points on r²SCAN's structures, in the DFT code, 2 runs (169 atoms): 54 to 56 s each on one H100."]}